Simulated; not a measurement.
{"series": "Pairs of Mg on a site of Ga with a defect on a site of Ga in β-Ga2O3, at the charge -2", "what_changes": "the partner", "about": "These values are gathered from the members' own records, and the series may have further members that aren't given here. A pair of members is compared in the methods that have both. The methods disagree on it if two put it in opposite orders, each by more than any stated margin, and it's otherwise too close to tell if one is within that margin. Signs are counted likewise. A percentage is null where the mean size is within the margin. Agreement between methods doesn't show that they're right.", "quantities": [{"quantity": "the relaxation volume with the Fermi level tied to the valence band's edge, in Å³", "methods_and_checks": ["Plane-wave PAW DFT, from supercells' stresses, with each method on its own lattice. Against measurements, and as a share of their mean size, HSE06 missed the volumes of 12 dopants in Si, Ge, GaAs and diamond by 20% on average, the pressure shifts of 16 levels in Si, Ge, GaAs and InP by 19%, and the traceless dipoles of 6 defects in Si and diamond by 26%, with every clear sign right. Most of those levels' shifts are largely the band's own. No other host was checked, and so no oxide or nitride."], "members": [{"member": "Be on a site of Ga", "note": "In the search this pair lay above its separated parts at every Fermi level, so it isn't bound, and would last only while they can't move.", "HSE06": -3.1, "DD-r²SCAN": -3.1, "r²SCAN": -3.0}, {"member": "Ca on a site of Ga", "note": "In the search this pair lay above its separated parts at every Fermi level, so it isn't bound, and would last only while they can't move.", "HSE06": 16.7, "DD-r²SCAN": 16.3, "r²SCAN": 16.6, "HSEsol": 15.9}, {"member": "Zn on a site of Ga", "note": "In the search this pair lay above its separated parts at every Fermi level, so it isn't bound, and would last only while they can't move.", "HSE06": 6.8, "DD-r²SCAN": 6.4, "r²SCAN": 6.6}], "agreement": {"margin": 0.7, "all methods": {"on_each_member's_sign": {"agree": 3, "disagree": 0}, "on_each_pair's_order": {"agree": 3, "disagree": 0}}, "DD-r²SCAN against HSE06": {"on_each_member's_sign": {"agree": 3, "disagree": 0}, "on_each_pair's_order": {"agree": 3, "disagree": 0}, "mean_difference": -0.267, "mean_absolute_difference_as_percent_of_the_mean_size": 3.0, "mean_absolute_difference_in_changes_between_members_as_percent_of_their_mean_size": 2.0}, "r²SCAN against HSE06": {"on_each_member's_sign": {"agree": 3, "disagree": 0}, "on_each_pair's_order": {"agree": 3, "disagree": 0}, "mean_difference": -0.0667, "mean_absolute_difference_as_percent_of_the_mean_size": 1.5, "mean_absolute_difference_in_changes_between_members_as_percent_of_their_mean_size": 1.5}}}]}